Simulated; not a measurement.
{"formula": "FrTaTeO6", "space_group": "P312", "property": "orbital make-up of the electronic states", "method": {"name": "r²SCAN, with Löwdin's projections of the states", "program": "our DFT code", "known_error": "In our tests on 61 crystals, our DFT code and VASP agreed within 0.05 eV on a centre and 1 point on a share nine times in ten, but another choice of orbitals often changes a share by 10 to 60% of itself, and typically moves a centre by 0.1 eV, or by 0.3 for an early metal's d and 0.7 for a metal's p."}, "notes": ["Our DFT code projects the states on free atoms' orbitals, made orthogonal by Löwdin's method, and our own script averages over energy, so counts and shares are approximate.", "A shell's centre is the mean energy of the middle 80% of its filled states, over all its element's atoms, and its marks are the means around their 10% and 90% points. Its count includes its share of the bonds, so a formally empty shell has one too.", "What a shell has below the lowest energy that is counted, as in the 2s bands of N, O and F, is left out, so its count can be short.", "Energies are from the valence-band top, and states are counted down to −12 eV, or −17 for Te 5s. A shell may have gaps between its marks, so its centre is a mean and needn't be a level. Weight in a distant band can pull a mark far out, and the centre too.", "The shares of the highest filled and the lowest empty state are means over any states that are degenerate with them. Those within 0.3 eV can differ, since a flatter band nearby can outweigh that state.", "The rest of the states lies in shells that aren't named, such as most elements' outer s, or in no orbital, as between the atoms. Most metals' empty p shells aren't projected on, so their neighbours' counts and shares take in part of that weight.", "These states are calculated without spin–orbit coupling, which would split Ta 5d and Te 5p.", "The remaining notes are on the crystal's structure and ground state.", "Nearly all the compounds of Fr from which the hull is built are copies of like elements' compounds, so a missing competing phase is likelier than usual.", "The gap in r²SCAN is typically 20 to 30% too narrow, by our tests."], "values": {"filled_shells": {"Ta 5d": {"electrons_per_atom": 2.3, "centre_eV": -3.34, "lower_mark_eV": -5.4, "upper_mark_eV": -1.4}, "Te 5s": {"electrons_per_atom": 0.7, "centre_eV": -8.91, "lower_mark_eV": -9.2, "upper_mark_eV": -7.6}, "Te 5p": {"electrons_per_atom": 1.2, "centre_eV": -5.07, "lower_mark_eV": -5.5, "upper_mark_eV": -3.3}, "O 2p": {"electrons_per_atom": 4.9, "centre_eV": -2.06, "lower_mark_eV": -5.1, "upper_mark_eV": -0.5}}, "shares_within_0.3_eV_of_the_valence_band_top_percent": {"O 2p": 95, "the rest": 5}, "shares_within_0.3_eV_of_the_conduction_band_bottom_percent": {"Ta 5d": 37, "O 2p": 26, "Te 5s": 23, "the rest": 13}, "shares_of_the_highest_filled_state_percent": {"O 2p": 91, "the rest": 9}, "shares_of_the_lowest_empty_state_percent": {"Ta 5d": 35, "O 2p": 24, "Te 5s": 23, "the rest": 17}}, "structure": {"cell": {"a": 5.319, "c": 6.915}, "sites": [["Fr", "1a", 0, 0, 0], ["Ta", "1d", "1/3", "2/3", 0.5], ["Te", "1f", "2/3", "1/3", 0.5], ["O", "6l", 0.4008, 0.0085, 0.6591]], "relaxed_in": "r²SCAN", "starting_structure": "a guess, made by putting other elements into another crystal's structure, with its cell estimated from like compounds, by learned potentials and a fit to DFT's volumes"}, "ground_state": {"method": "r²SCAN", "program": "our DFT code", "energy_above_hull_meV_per_atom": 24, "magnetic_order": "none"}, "run_times": {"this_property": ["Our DFT code, r²SCAN single point with density of states (9 atoms, 144 k-points, 1,152-point k-mesh for the density of states): 8 s on 16 vCPUs (AMD EPYC)."]}}